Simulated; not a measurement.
{"material": "P4/nmm SnO(001) on Fm-3m CdO(100)", "family": "junctions of semiconductors and insulators", "design": {"substrate": "CdO", "film": "SnO", "fit": 1}, "method": "One abrupt interface between two stoichiometric slabs in vacuum, at 0 K, with the film strained to the substrate. Indices are on the axes of each space group's standard setting. Each crystal was relaxed beforehand in r²SCAN+rVV10 in VASP. The learned potential PET-MAD ranked its faces and endings, and with D3 chose the arrangement, and but for magnetic metals and some other magnets set the film's thinning and inner displacements and each slab's far face, which DFT holds as they are. r²SCAN+rVV10 in our DFT code (PAW, 480 eV, dipole correction) relaxed up to 6 Å on each side of the interface, and the same atoms of each slab alone, for up to three pairs of endings. The values are those of the pair with the highest work of separation less the cost of its two cuts, which is the potential's less what the bare slabs gain in DFT. Band edges are those of the unstrained bulk crystals in HSE06, plus any spin–orbit shift from r²SCAN in VASP, lined up by the atoms' potentials in each slab's middle, and followed to the interface along any field there.", "check_against_measurements": {"summary": "The valence offsets were compared with published measurements on 103 pairs, whatever face was measured, and the conduction offsets on 40, many of them derived from measured gaps. They were 0.91 and 0.93 eV off (root mean square). Half of the valence offsets were within 0.38 eV, but 19 missed by over 1 eV, and the worst by 3.9 eV. Sorted afterwards, those with a face that is said to be made neutral by a partly filled plane, or with a warning of a field, did no better than predicting no change, and those with a gap of over 6 eV were about 1.2 eV off. The work and the dipole are unchecked. About a fifth of the library was added after this comparison: most of its magnets, ordered alloys and semimetals, every crystal of over 24 atoms, and those with Pr, Nd or a noble gas.", "properties": {"valence offset": {"bar": "missed, with a mean error in a change of 0.92 eV, against a bar of 0.35 and 1.76 for predicting no change", "least_change_taken_as_resolved": "0.95 eV"}, "conduction offset": {"bar": "missed, with a mean error in a change of 0.70 eV, against a bar of 0.35 and 1.42 for predicting no change", "least_change_taken_as_resolved": "0.95 eV"}}}, "known_limit": "Our DFT code often warns that a k-mesh, which is shifted off Γ, lacks the crystal's symmetry. For 107 bulk crystals with that warning, the HSE06 gaps were within 0.1 eV of VASP's. Its effect on the slabs is untested.", "warnings": ["Nothing tests how far the two crystals would react in time, or whether this interface could be grown. Other faces, endings or oxygen contents can give very different values."], "caution": "Some of these results are doubtful; see the notes after them.", "substrate": {"formula": "CdO", "space_group": "Fm-3m", "lattice_lengths_A": [4.706, 4.706, 4.706], "face": "(100)", "cells_in_the_ending": 1, "outer_planes_before_relaxing": "CdO, CdO at 2.4 Å", "on_the_relaxed_bare_face": "each element's outermost atom lies at a depth of 0.0 Å for O and 0.0 Å for Cd", "hse06_gap_eV": 0.88, "r2scan_rvv10_gap_without_spin_orbit_coupling_eV": 0.06, "spin_orbit_coupling_included": true, "bare_ionisation_energy_eV": 5.72, "bare_electron_affinity_eV": 4.84}, "film": {"formula": "SnO", "space_group": "P4/nmm", "lattice_lengths_A": [3.797, 3.797, 4.771], "face": "(001)", "cells_in_the_ending": 1, "outer_planes_before_relaxing": "Sn, O₂ at 1.2 Å, Sn at 2.3 Å", "on_the_relaxed_bare_face": "each element's outermost atom lies at a depth of 0.0 Å for Sn and 1.2 Å for O", "note": "The lattice lengths are the unstrained crystal's, and the bare levels the strained film's.", "hse06_gap_eV": 0.24, "r2scan_rvv10_gap_without_spin_orbit_coupling_eV": -0.01, "spin_orbit_coupling_included": true, "bare_ionisation_energy_eV": 4.39, "bare_electron_affinity_eV": 4.14}, "fit": "4 cells of SnO(001) on 5 of CdO(100), with [010] along [01-3], in 55.4 Å² and 180 atoms; the film is strained by −2.0% and −2.0% in the plane and +1.5% along its normal", "values": {"valence_offset_eV": 0.89, "conduction_offset_eV": 0.25, "work_of_separation_J_per_m2": 0.48, "shortest_distance_across_A": 3.2, "interface_dipole_eV": -0.44, "alignment": "a broken gap (type III), with the lower conduction edge in CdO and the higher valence edge in SnO"}, "standard_errors": {"valence_offset_eV": 0.2, "conduction_offset_eV": 0.2, "interface_dipole_eV": 0.2}, "definitions": {"valence_offset_eV": "The film's valence edge less the substrate's.", "conduction_offset_eV": "The film's conduction edge less the substrate's.", "work_of_separation_J_per_m2": "The energy to part the interface into two relaxed slabs, with the film still strained.", "shortest_distance_across_A": "The shortest distance between an atom of the substrate and one of the film.", "interface_dipole_eV": "How far joining raises the film's levels against the substrate's, from where a common vacuum level puts them.", "standard_errors": "Rough allowances for tied endings, a field in a slab, charge in r²SCAN's bands or a semimetal's gap on the k-mesh. They aren't statistical, and leave out the method's own error."}, "search": ["the learned potential PET-MAD, with D3's dispersion, relaxed 32 placings, and has a work of separation of 0.42 J/m² for this one", "CdO ends, before relaxing and in one cell of its face, in CdO, CdO at 2.4 Å", "SnO ends, before relaxing and in one cell of its face, in Sn, O₂ at 1.2 Å, Sn at 2.3 Å"], "other_endings": [], "bonding": "shortest distance across 3.20 Å (Sn–Cd, the film's atom first); contacts within 1.17 times their covalent radii and 0.7 Å of both atoms' shortest: Sn–Cd 3.6 per nm² at 3.20–3.23 Å", "structure": {"cell_A": [[3.327, 6.655, 0.0], [-6.655, 3.327, 0.0], [0.0, 0.0, 60.48]], "symbols": "Cd O Cd O Cd O Cd O Cd O Cd O Cd O Cd O Cd O Cd O Cd O Cd O Cd O Cd O Cd O Cd O Cd O Cd O Cd O Cd O Cd O Cd O Cd O Cd O Cd O Cd O Cd O Cd O Cd O Cd O Cd O Cd O Cd O Cd O Cd O Cd O Cd O Cd O Cd O Cd O Cd O Cd O Cd O Cd O Cd O Cd O Cd O Cd O Cd O Cd O Sn O O Sn Sn O O Sn Sn O O Sn Sn O O Sn Sn O O Sn Sn O O Sn Sn O O Sn Sn O O Sn Sn O O Sn Sn O O Sn Sn O O Sn Sn O O Sn Sn O O Sn Sn O O Sn Sn O O Sn Sn O O Sn Sn O O Sn Sn O O Sn Sn O O Sn Sn O O Sn", "substrate_atoms": 100, "positions_from_the_learned_potential_A": [[-1.66, 4.99, 7.19], [-3.33, 3.33, 7.18], [-3.33, 3.33, 9.51], [-1.67, 4.99, 9.52], [-1.66, 4.99, 11.85], [-3.33, 3.33, 11.85], [-3.33, 3.33, 14.2], [-1.66, 4.99, 14.2], [-1.66, 4.99, 16.56], [-3.33, 3.33, 16.56], [-3.33, 3.33, 18.91], [-1.66, 4.99, 18.91], [-1.66, 4.99, 21.26], [-3.33, 3.33, 21.26], [-3.33, 3.33, 23.61], [-1.66, 4.99, 23.61], [-1.67, 4.99, 25.95], [-3.34, 3.32, 25.95], [-3.33, 3.32, 28.29], [-1.68, 4.95, 28.27], [-1.66, 8.32, 7.19], [-3.33, 6.65, 7.18], [-3.33, 6.65, 9.51], [-1.67, 8.32, 9.52], [-1.66, 8.32, 11.85], [-3.33, 6.65, 11.85], [-3.33, 6.65, 14.2], [-1.66, 8.32, 14.2], [-1.66, 8.32, 16.56], [-3.33, 6.65, 16.56], [-3.33, 6.65, 18.91], [-1.66, 8.32, 18.91], [-1.66, 8.32, 21.26], [-3.33, 6.65, 21.26], [-3.33, 6.65, 23.61], [-1.66, 8.32, 23.61], [-1.67, 8.31, 25.96], [-3.33, 6.66, 25.95], [-3.33, 6.66, 28.29], [-1.67, 8.3, 28.33], [-4.99, 4.99, 7.19], [-3.33, 9.98, 7.18], [3.32, 6.65, 9.51], [-5.0, 4.99, 9.52], [-4.99, 4.99, 11.85], [0.0, 0.0, 11.85], [0.0, 0.0, 14.2], [-4.99, 4.99, 14.2], [-4.99, 4.99, 16.56], [0.0, 0.0, 16.56], [0.0, 0.0, 18.91], [-4.99, 4.99, 18.91], [-4.99, 4.99, 21.26], [0.0, 0.0, 21.26], [0.0, 0.0, 23.61], [-4.99, 4.99, 23.61], [-4.98, 4.99, 25.95], [-6.64, 3.33, 25.96], [-6.65, 3.33, 28.29], [-4.96, 5.02, 28.3], [1.66, 4.99, 7.19], [-0.0, 3.33, 7.18], [-0.0, 3.33, 9.51], [1.66, 4.99, 9.52], [1.66, 4.99, 11.85], [-0.0, 3.33, 11.85], [-0.0, 3.33, 14.2], [1.66, 4.99, 14.2], [1.66, 4.99, 16.56], [-0.0, 3.33, 16.56], [-0.0, 3.33, 18.91], [1.66, 4.99, 18.91], [1.66, 4.99, 21.26], [-0.0, 3.33, 21.26], [-0.0, 3.33, 23.61], [1.66, 4.99, 23.61], [1.66, 5.0, 25.95], [0.01, 3.32, 25.93], [0.01, 3.33, 28.24], [1.62, 5.02, 28.29], [-1.66, 1.66, 7.19], [-0.0, 6.65, 7.18], [-0.0, 6.65, 9.51], [-1.67, 1.66, 9.52], [-1.66, 1.66, 11.85], [-0.0, 6.65, 11.85], [-0.0, 6.65, 14.2], [-1.66, 1.66, 14.2], [-1.66, 1.66, 16.56], [-0.0, 6.65, 16.56], [-0.0, 6.65, 18.91], [-1.66, 1.66, 18.91], [-1.66, 1.66, 21.26], [-0.0, 6.65, 21.26], [-0.0, 6.65, 23.61], [-1.66, 1.66, 23.61], [-1.66, 1.66, 25.95], [-0.01, 6.66, 25.95], [-0.01, 6.66, 28.28], [-1.63, 1.65, 28.28], [1.4, 6.6, 53.3], [0.57, 4.93, 52.11], [-3.59, 9.09, 52.11], [-4.42, 7.43, 50.94], [1.41, 6.59, 48.35], [0.58, 4.92, 47.17], [-3.58, 9.08, 47.17], [-4.41, 7.42, 46.0], [1.41, 6.59, 43.51], [0.58, 4.92, 42.33], [-3.58, 9.08, 42.33], [-4.41, 7.42, 41.15], [1.41, 6.59, 38.66], [0.58, 4.92, 37.49], [-3.58, 9.08, 37.49], [-4.41, 7.42, 36.31], [1.41, 6.6, 33.71], [0.59, 4.94, 32.51], [-3.58, 9.08, 32.57], [-4.38, 7.42, 31.36], [-0.26, 3.27, 53.3], [-1.09, 1.6, 52.11], [-5.25, 5.76, 52.11], [-6.08, 4.1, 50.94], [-0.25, 3.26, 48.35], [-1.09, 1.59, 47.17], [-5.25, 5.76, 47.17], [-6.08, 4.09, 46.0], [-0.25, 3.26, 43.51], [-1.09, 1.59, 42.33], [-5.25, 5.76, 42.33], [-6.08, 4.09, 41.15], [-0.25, 3.26, 38.66], [-1.09, 1.59, 37.49], [-5.25, 5.76, 37.49], [-6.08, 4.09, 36.31], [-0.26, 3.27, 33.67], [-1.1, 1.61, 32.49], [-5.25, 5.75, 32.5], [-6.08, 4.07, 31.35], [-1.92, 8.26, 53.3], [-2.76, 6.6, 52.11], [-0.26, 7.43, 52.11], [-1.09, 5.76, 50.94], [-1.92, 8.25, 48.35], [-2.75, 6.59, 47.17], [-0.25, 7.42, 47.17], [-1.09, 5.76, 46.0], [-1.92, 8.25, 43.51], [-2.75, 6.59, 42.33], [-0.25, 7.42, 42.33], [-1.09, 5.76, 41.15], [-1.92, 8.25, 38.66], [-2.75, 6.59, 37.49], [-0.25, 7.42, 37.49], [-1.09, 5.76, 36.31], [-1.92, 8.27, 33.76], [-2.74, 6.6, 32.6], [-0.26, 7.46, 32.58], [-1.09, 5.81, 31.36], [-3.59, 4.93, 53.3], [-4.42, 3.27, 52.11], [-1.92, 4.1, 52.11], [-2.76, 2.44, 50.94], [-3.58, 4.92, 48.35], [-4.41, 3.26, 47.17], [-1.92, 4.09, 47.17], [-2.75, 2.43, 46.0], [-3.58, 4.92, 43.51], [-4.41, 3.26, 42.33], [-1.92, 4.09, 42.33], [-2.75, 2.43, 41.15], [-3.58, 4.92, 38.66], [-4.41, 3.26, 37.49], [-1.92, 4.09, 37.49], [-2.75, 2.43, 36.31], [-3.59, 4.93, 33.71], [-4.44, 3.27, 32.56], [-1.93, 4.11, 32.5], [-2.79, 2.45, 31.35]], "relaxed_positions_A": [[-1.66, 4.99, 7.19], [-3.33, 3.33, 7.18], [-3.33, 3.33, 9.51], [-1.67, 4.99, 9.52], [-1.66, 4.99, 11.85], [-3.33, 3.33, 11.85], [-3.33, 3.33, 14.2], [-1.66, 4.99, 14.2], [-1.66, 4.99, 16.56], [-3.33, 3.33, 16.56], [-3.33, 3.33, 18.91], [-1.66, 4.99, 18.91], [-1.66, 4.99, 21.26], [-3.33, 3.33, 21.26], [-3.33, 3.33, 23.61], [-1.66, 4.99, 23.61], [-1.67, 4.99, 25.95], [-3.34, 3.32, 25.96], [-3.33, 3.32, 28.29], [-1.68, 4.95, 28.27], [-1.66, 8.32, 7.19], [-3.33, 6.65, 7.18], [-3.33, 6.65, 9.51], [-1.67, 8.32, 9.52], [-1.66, 8.32, 11.85], [-3.33, 6.65, 11.85], [-3.33, 6.65, 14.2], [-1.66, 8.32, 14.2], [-1.66, 8.32, 16.56], [-3.33, 6.65, 16.56], [-3.33, 6.65, 18.91], [-1.66, 8.32, 18.91], [-1.66, 8.32, 21.26], [-3.33, 6.65, 21.26], [-3.33, 6.65, 23.61], [-1.66, 8.32, 23.61], [-1.67, 8.32, 25.96], [-3.33, 6.66, 25.96], [-3.33, 6.66, 28.28], [-1.68, 8.3, 28.32], [-4.99, 4.99, 7.19], [-3.33, 9.98, 7.18], [3.32, 6.65, 9.51], [-5.0, 4.99, 9.52], [-4.99, 4.99, 11.85], [0.0, 0.0, 11.85], [0.0, 0.0, 14.2], [-4.99, 4.99, 14.2], [-4.99, 4.99, 16.56], [0.0, 0.0, 16.56], [0.0, 0.0, 18.91], [-4.99, 4.99, 18.91], [-4.99, 4.99, 21.26], [0.0, 0.0, 21.26], [0.0, 0.0, 23.61], [-4.99, 4.99, 23.61], [-4.99, 4.99, 25.95], [-6.65, 3.33, 25.96], [-6.66, 3.33, 28.29], [-4.97, 5.03, 28.29], [1.66, 4.99, 7.19], [-0.0, 3.33, 7.18], [-0.0, 3.33, 9.51], [1.66, 4.99, 9.52], [1.66, 4.99, 11.85], [0.0, 3.33, 11.85], [0.0, 3.33, 14.2], [1.66, 4.99, 14.2], [1.66, 4.99, 16.56], [0.0, 3.33, 16.56], [0.0, 3.33, 18.91], [1.66, 4.99, 18.91], [1.66, 4.99, 21.26], [0.0, 3.33, 21.26], [0.0, 3.33, 23.61], [1.66, 4.99, 23.61], [1.66, 5.0, 25.95], [0.0, 3.32, 25.94], [-0.0, 3.33, 28.24], [1.61, 5.02, 28.28], [-1.66, 1.66, 7.19], [-0.0, 6.65, 7.18], [-0.0, 6.65, 9.51], [-1.67, 1.66, 9.52], [-1.66, 1.66, 11.85], [0.0, 6.65, 11.85], [0.0, 6.65, 14.2], [-1.66, 1.66, 14.2], [-1.66, 1.66, 16.56], [0.0, 6.65, 16.56], [0.0, 6.65, 18.91], [-1.66, 1.66, 18.91], [-1.66, 1.66, 21.26], [0.0, 6.65, 21.26], [0.0, 6.65, 23.61], [-1.66, 1.66, 23.61], [-1.66, 1.66, 25.95], [-0.01, 6.66, 25.95], [-0.01, 6.66, 28.27], [-1.63, 1.65, 28.28], [1.41, 6.61, 53.2], [0.58, 4.94, 52.01], [-3.58, 9.1, 52.01], [-4.41, 7.44, 50.84], [1.41, 6.6, 48.25], [0.58, 4.94, 47.08], [-3.58, 9.1, 47.08], [-4.41, 7.43, 45.9], [1.41, 6.6, 43.41], [0.58, 4.94, 42.23], [-3.58, 9.1, 42.23], [-4.41, 7.43, 41.06], [1.41, 6.6, 38.57], [0.58, 4.94, 37.39], [-3.58, 9.1, 37.39], [-4.41, 7.43, 36.21], [1.41, 6.6, 33.7], [0.59, 4.94, 32.5], [-3.58, 9.08, 32.56], [-4.37, 7.42, 31.34], [-0.26, 3.28, 53.2], [-1.09, 1.62, 52.01], [-5.25, 5.78, 52.01], [-6.08, 4.11, 50.84], [-0.25, 3.27, 48.25], [-1.08, 1.61, 47.08], [-5.24, 5.77, 47.08], [-6.07, 4.1, 45.9], [-0.25, 3.27, 43.41], [-1.08, 1.61, 42.23], [-5.24, 5.77, 42.23], [-6.07, 4.1, 41.06], [-0.25, 3.27, 38.57], [-1.08, 1.61, 37.39], [-5.24, 5.77, 37.39], [-6.07, 4.1, 36.21], [-0.25, 3.27, 33.66], [-1.09, 1.61, 32.49], [-5.24, 5.75, 32.49], [-6.08, 4.07, 31.34], [-1.92, 8.27, 53.2], [-2.75, 6.61, 52.01], [-0.26, 7.44, 52.01], [-1.09, 5.78, 50.84], [-1.91, 8.26, 48.25], [-2.75, 6.6, 47.08], [-0.25, 7.43, 47.08], [-1.08, 5.77, 45.9], [-1.91, 8.26, 43.41], [-2.75, 6.6, 42.23], [-0.25, 7.43, 42.23], [-1.08, 5.77, 41.06], [-1.91, 8.26, 38.57], [-2.75, 6.6, 37.39], [-0.25, 7.43, 37.39], [-1.08, 5.77, 36.21], [-1.91, 8.27, 33.73], [-2.73, 6.6, 32.56], [-0.25, 7.45, 32.56], [-1.08, 5.8, 31.34], [-3.58, 4.94, 53.2], [-4.42, 3.28, 52.01], [-1.92, 4.11, 52.01], [-2.75, 2.45, 50.84], [-3.58, 4.94, 48.25], [-4.41, 3.27, 47.08], [-1.91, 4.1, 47.08], [-2.75, 2.44, 45.9], [-3.58, 4.94, 43.41], [-4.41, 3.27, 42.23], [-1.91, 4.1, 42.23], [-2.75, 2.44, 41.06], [-3.58, 4.94, 38.57], [-4.41, 3.27, 37.39], [-1.91, 4.1, 37.39], [-2.75, 2.44, 36.21], [-3.58, 4.94, 33.7], [-4.43, 3.27, 32.55], [-1.91, 4.11, 32.5], [-2.78, 2.45, 31.34]], "largest_force_eV_per_A": 0.041}, "notes_on_the_results": {"warnings": ["r²SCAN all but closes CdO's gap, so its edges are less sure.", "r²SCAN all but closes SnO's gap, so its edges are less sure.", "In r²SCAN's narrower gaps the two crystals' bands overlap, so charge that passes between them may make the offsets too small."]}, "run_times": ["structure search with the learned potential PET-MAD and D3 (180 atoms): 259 s on 16 vCPUs (AMD EPYC).", "r²SCAN+rVV10 potentials and edges of a bulk crystal in our DFT code, 2 runs (2 to 4 atoms): 6 to 7 s each on 16 vCPUs (AMD EPYC, Intel Xeon).", "HSE06 band edges of a bulk crystal in our DFT code, 2 runs (2 to 4 atoms): 5 to 8 s each on 16 vCPUs (AMD EPYC).", "r²SCAN+rVV10 relaxation of a slab in our DFT code, 3 runs (80 to 180 atoms): 54 to 164 s each on 16 vCPUs (AMD EPYC, Intel Xeon).", "r²SCAN+rVV10 single point of a slab in our DFT code (180 atoms): 189 s on 60 vCPUs (AMD EPYC).", "r²SCAN+rVV10 single point of a slab in our DFT code, 2 runs (80 to 100 atoms): 126 to 173 s each on 16 vCPUs (AMD EPYC)."]}